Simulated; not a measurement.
{"material": "P4/nmm PrOI(001) on Ia-3 Mg₃P₂(110)", "family": "junctions of semiconductors and insulators", "design": {"substrate": "Mg3P2", "film": "PrOI", "fit": 1}, "method": "One abrupt interface between two stoichiometric slabs in vacuum, at 0 K, with the film strained to the substrate. Indices are on the axes of each space group's standard setting. Each crystal was relaxed beforehand in r²SCAN+rVV10 in VASP. The learned potential PET-MAD ranked its faces and endings, and with D3 chose the arrangement, and but for magnetic metals and some other magnets set the film's thinning and inner displacements and each slab's far face, which DFT holds as they are. r²SCAN+rVV10 in our DFT code (PAW, 480 eV, dipole correction) relaxed up to 6 Å on each side of the interface, and the same atoms of each slab alone, for up to three pairs of endings. The values are those of the pair with the highest work of separation less the cost of its two cuts, which is the potential's less what the bare slabs gain in DFT. Band edges are those of the unstrained bulk crystals in HSE06, plus any spin–orbit shift from r²SCAN in VASP, lined up by the atoms' potentials in each slab's middle, and followed to the interface along any field there.", "check_against_measurements": {"summary": "The valence offsets were compared with published measurements on 103 pairs, whatever face was measured, and the conduction offsets on 40, many of them derived from measured gaps. They were 0.91 and 0.93 eV off (root mean square). Half of the valence offsets were within 0.38 eV, but 19 missed by over 1 eV, and the worst by 3.9 eV. Sorted afterwards, those with a face that is said to be made neutral by a partly filled plane, or with a warning of a field, did no better than predicting no change, and those with a gap of over 6 eV were about 1.2 eV off. The work and the dipole are unchecked. About a fifth of the library was added after this comparison: most of its magnets, ordered alloys and semimetals, every crystal of over 24 atoms, and those with Pr, Nd or a noble gas.", "properties": {"valence offset": {"bar": "missed, with a mean error in a change of 0.92 eV, against a bar of 0.35 and 1.76 for predicting no change", "least_change_taken_as_resolved": "0.95 eV"}, "conduction offset": {"bar": "missed, with a mean error in a change of 0.70 eV, against a bar of 0.35 and 1.42 for predicting no change", "least_change_taken_as_resolved": "0.95 eV"}}}, "warnings": ["The 4f electrons of Pr are held in the core, as for a trivalent atom, by pslibrary's PAW files with an added f projector that was set by agreement with VASP.", "Only those faces of Mg₃P₂ that have small cells were tried, so it may have one of lower energy.", "In real PrOI, 4f levels can lie inside this gap, which may then be narrower by over 1 eV, with a higher valence edge, and neither code has them.", "Nothing tests how far the two crystals would react in time, or whether this interface could be grown. Other faces, endings or oxygen contents can give very different values."], "substrate": {"formula": "Mg3P2", "space_group": "Ia-3", "lattice_lengths_A": [11.969, 11.969, 11.969], "face": "(110)", "cells_in_the_ending": 1, "outer_planes_before_relaxing": "Mg₃P₃, Mg₃P at 0.5 Å, Mg₄P₃ at 2.3 Å, Mg₂P at 2.5 Å", "on_the_relaxed_bare_face": "each element's outermost atom lies at a depth of 0.0 Å for P and 0.2 Å for Mg", "hse06_gap_eV": 2.23, "r2scan_rvv10_gap_without_spin_orbit_coupling_eV": 1.91, "spin_orbit_coupling_included": false, "bare_ionisation_energy_eV": 5.44, "bare_electron_affinity_eV": 3.21}, "film": {"formula": "PrOI", "space_group": "P4/nmm", "lattice_lengths_A": [4.105, 4.105, 9.232], "face": "(001)", "cells_in_the_ending": 1, "outer_planes_before_relaxing": "I, Pr at 1.9 Å", "on_the_relaxed_bare_face": "each element's outermost atom lies at a depth of 0.0 Å for I, 1.9 Å for Pr and 3.1 Å for O", "note": "The lattice lengths are the unstrained crystal's, and the bare levels the strained film's.", "hse06_gap_eV": 4.32, "r2scan_rvv10_gap_without_spin_orbit_coupling_eV": 4.03, "spin_orbit_coupling_included": true, "bare_ionisation_energy_eV": 6.76, "bare_electron_affinity_eV": 2.44}, "fit": "12 cells of PrOI(001) on 2 of Mg₃P₂(110), with [1-10] along [001], in 202.6 Å² and 344 atoms; the film is strained by +3.1% and −2.8% in the plane and +0.6% along its normal", "values": {"valence_offset_eV": -1.59, "conduction_offset_eV": 0.5, "work_of_separation_J_per_m2": 0.19, "shortest_distance_across_A": 3.26, "interface_dipole_eV": -0.28, "alignment": "straddling (type I), with the lower conduction edge in Mg₃P₂ and the higher valence edge in Mg₃P₂"}, "standard_errors": {"valence_offset_eV": 0.04, "conduction_offset_eV": 0.04, "interface_dipole_eV": 0.01, "shortest_distance_across_A": 0.03}, "definitions": {"valence_offset_eV": "The film's valence edge less the substrate's.", "conduction_offset_eV": "The film's conduction edge less the substrate's.", "work_of_separation_J_per_m2": "The energy to part the interface into two relaxed slabs, with the film still strained.", "shortest_distance_across_A": "The shortest distance between an atom of the substrate and one of the film.", "interface_dipole_eV": "How far joining raises the film's levels against the substrate's, from where a common vacuum level puts them.", "standard_errors": "Rough allowances for tied endings, a field in a slab, charge in r²SCAN's bands or a semimetal's gap on the k-mesh. They aren't statistical, and leave out the method's own error."}, "search": ["the learned potential PET-MAD, with D3's dispersion, relaxed 32 placings of 2 pairs of endings, and has a work of separation of 0.25 J/m² for this one", "Mg₃P₂ ends, before relaxing and in one cell of its face, in Mg₃P₃, Mg₃P at 0.5 Å, Mg₄P₃ at 2.3 Å, Mg₂P at 2.5 Å", "PrOI ends, before relaxing and in one cell of its face, in I, Pr at 1.9 Å", "the potential has no spin, and was given La in place of Pr"], "other_endings": ["in the same DFT with Mg₃P₂ ending in Mg₄P₃, Mg₂P at 0.4 Å, Mg₃P₃ at 2.2 Å, Mg₃P at 2.5 Å, which ranks 0.00 J/m² behind: valence offset −1.51 eV, conduction offset +0.58 eV, dipole −0.29 eV and work of separation 0.19 J/m², with a bare ionisation energy of 5.54 eV for Mg₃P₂ and I–Mg nearest across (its joined cell's furthest atom, of Mg, moved 0.52 Å)", "another pair of endings ties with the first, in this ranking or in the potential's alone, so its values could have come first"], "bonding": "shortest distance across 3.26 Å (I–Mg, the film's atom first); contacts within 1.17 times their covalent radii and 0.7 Å of both atoms' shortest: I–Mg 0.5 per nm² at 3.26 Å", "structure": {"cell_A": [[6.91, 9.772, 0.0], [-13.82, 9.772, 0.0], [0.0, 0.0, 51.84]], "symbols": "P Mg Mg Mg P P Mg Mg Mg P Mg Mg P Mg P P Mg P Mg Mg P Mg Mg Mg P P Mg Mg Mg P Mg Mg P Mg P P Mg P Mg Mg P Mg Mg Mg P P Mg Mg Mg P Mg Mg P Mg P P Mg P Mg Mg P Mg Mg Mg P P Mg Mg Mg P Mg Mg P Mg P P Mg P Mg Mg P Mg Mg Mg P P Mg Mg Mg P Mg Mg P Mg P P Mg P Mg Mg P Mg Mg Mg P P Mg Mg Mg P Mg Mg P Mg P P Mg P Mg Mg P Mg Mg Mg P P Mg Mg Mg P Mg Mg P Mg P P Mg P Mg Mg P Mg Mg Mg P P Mg Mg Mg P Mg Mg P Mg P P Mg P Mg Mg P Mg Mg Mg P P Mg Mg Mg P Mg Mg P Mg P P Mg P Mg Mg P Mg Mg Mg P P Mg Mg Mg P Mg Mg P Mg P P Mg P Mg Mg I Pr O O Pr I I Pr O O Pr I I Pr O O Pr I I Pr O O Pr I I Pr O O Pr I I Pr O O Pr I I Pr O O Pr I I Pr O O Pr I I Pr O O Pr I I Pr O O Pr I I Pr O O Pr I I Pr O O Pr I I Pr O O Pr I I Pr O O Pr I I Pr O O Pr I I Pr O O Pr I I Pr O O Pr I I Pr O O Pr I I Pr O O Pr I I Pr O O Pr I I Pr O O Pr I I Pr O O Pr I I Pr O O Pr I I Pr O O Pr I", "substrate_atoms": 200, "positions_from_the_learned_potential_A": [[1.97, 6.04, 6.8], [6.28, 9.11, 7.18], [-7.91, 10.85, 7.09], [-9.42, 15.61, 7.18], [-8.9, 13.15, 7.06], [-1.82, 8.32, 6.99], [-6.5, 13.44, 7.55], [2.37, 3.72, 7.45], [-0.38, 6.37, 7.33], [-5.43, 11.17, 7.22], [-0.86, 9.65, 8.82], [2.41, 7.29, 8.93], [5.07, 7.51, 8.94], [-0.62, 2.53, 9.11], [-1.61, 4.9, 9.15], [-8.68, 9.75, 9.2], [-6.22, 16.98, 9.13], [-11.96, 12.06, 9.4], [-9.35, 12.22, 9.44], [-6.13, 9.91, 9.44], [-1.57, 8.42, 11.11], [-6.27, 13.47, 11.16], [-9.29, 16.08, 11.14], [-0.59, 6.02, 11.25], [1.91, 6.34, 11.3], [-5.03, 11.22, 11.3], [2.39, 3.88, 11.39], [0.93, 8.78, 11.45], [-12.87, 10.72, 11.46], [-8.79, 13.57, 11.49], [4.42, 9.77, 13.13], [-2.63, 7.52, 13.19], [-5.35, 14.77, 13.21], [-9.54, 11.93, 13.35], [-8.64, 17.1, 13.41], [-12.09, 12.22, 13.41], [-0.83, 2.73, 13.46], [1.89, 9.66, 13.61], [2.63, 7.14, 13.63], [-7.88, 14.66, 13.68], [-5.02, 10.88, 15.32], [2.49, 3.9, 15.39], [-0.97, 5.87, 15.39], [-12.76, 10.79, 15.44], [-1.89, 8.32, 15.52], [-8.8, 13.21, 15.52], [0.61, 8.66, 15.61], [5.85, 8.37, 15.66], [-7.52, 10.98, 15.66], [1.56, 6.22, 15.72], [-7.74, 14.56, 17.36], [-4.51, 12.18, 17.42], [1.56, 2.56, 17.44], [2.85, 7.46, 17.59], [-8.64, 9.77, 17.64], [-1.73, 4.89, 17.64], [-9.76, 12.09, 17.69], [-8.47, 16.99, 17.84], [-2.4, 7.36, 17.86], [0.83, 4.98, 17.92], [-8.47, 13.32, 19.56], [0.61, 8.57, 19.62], [-12.76, 11.17, 19.62], [-7.52, 10.88, 19.67], [-5.02, 11.22, 19.76], [1.89, 6.34, 19.76], [5.85, 8.76, 19.84], [-5.94, 13.68, 19.89], [-9.4, 15.64, 19.89], [-1.89, 8.67, 19.96], [0.94, 4.89, 21.58], [-9.52, 12.41, 21.66], [-8.8, 9.9, 21.67], [-6.08, 16.8, 21.82], [-12.08, 12.23, 21.82], [5.19, 7.35, 21.85], [2.63, 7.62, 21.91], [-1.56, 4.75, 22.05], [-4.28, 12.03, 22.11], [-11.35, 9.77, 22.15], [1.91, 5.98, 23.76], [5.92, 8.8, 23.89], [-7.8, 10.83, 23.82], [-9.29, 15.72, 23.91], [-8.73, 13.27, 23.99], [-1.95, 8.24, 24.03], [-6.25, 13.62, 24.14], [-11.35, 13.25, 24.08], [-0.59, 6.04, 24.19], [-5.24, 11.16, 24.32], [-0.84, 9.8, 25.6], [2.44, 7.45, 25.67], [4.96, 7.51, 25.92], [-0.33, 2.83, 25.86], [-1.62, 4.87, 26.13], [1.68, 9.78, 25.97], [-6.47, 16.69, 26.13], [-11.82, 12.09, 26.2], [-9.38, 12.25, 26.29], [-6.11, 9.76, 26.26], [-8.4, 6.04, 6.8], [-4.09, 9.11, 7.18], [2.46, 10.85, 7.09], [-5.97, 5.84, 7.18], [1.46, 13.15, 7.06], [-5.28, 18.09, 6.99], [-3.04, 3.67, 7.55], [-1.09, 13.49, 7.45], [-3.84, 16.14, 7.33], [-1.98, 1.4, 7.22], [-11.23, 9.65, 8.82], [-7.96, 7.29, 8.93], [-5.29, 7.51, 8.94], [-4.08, 12.3, 9.11], [-5.07, 14.67, 9.15], [1.68, 9.75, 9.2], [-2.76, 7.21, 9.13], [-1.6, 12.06, 9.4], [1.01, 12.22, 9.44], [4.23, 9.91, 9.44], [-5.03, 18.2, 11.11], [-2.82, 3.7, 11.16], [-5.83, 6.31, 11.14], [-4.05, 15.8, 11.25], [-8.46, 6.34, 11.3], [-1.58, 1.45, 11.3], [-1.07, 13.65, 11.39], [-9.44, 8.78, 11.45], [-2.51, 10.72, 11.46], [-5.33, 3.8, 11.49], [-5.94, 9.77, 13.13], [-6.08, 17.29, 13.19], [-1.89, 5.0, 13.21], [0.83, 11.93, 13.35], [-5.18, 7.33, 13.41], [-1.73, 12.22, 13.41], [-4.28, 12.5, 13.46], [-8.47, 9.66, 13.61], [-7.74, 7.14, 13.63], [-4.42, 4.89, 13.68], [-1.56, 1.11, 15.32], [-0.97, 13.68, 15.39], [-4.42, 15.64, 15.39], [-2.4, 10.79, 15.44], [-5.35, 18.09, 15.52], [1.56, 13.21, 15.52], [-9.76, 8.66, 15.61], [-4.51, 8.37, 15.66], [2.85, 10.98, 15.66], [-1.89, 16.0, 15.72], [-4.28, 4.79, 17.36], [-1.06, 2.41, 17.42], [-1.89, 12.33, 17.44], [-7.52, 7.46, 17.59], [1.73, 9.77, 17.64], [-5.18, 14.66, 17.64], [0.6, 12.09, 17.69], [-5.02, 7.21, 17.84], [-5.85, 17.13, 17.86], [-2.63, 14.75, 17.92], [1.89, 13.32, 19.56], [-9.76, 8.57, 19.62], [-2.4, 11.17, 19.62], [2.85, 10.88, 19.67], [-1.56, 1.45, 19.76], [-8.47, 6.34, 19.76], [-4.51, 8.76, 19.84], [-2.49, 3.9, 19.89], [-5.94, 5.87, 19.89], [-12.26, 8.67, 19.96], [-2.52, 14.65, 21.57], [0.83, 12.4, 21.64], [1.55, 9.89, 21.66], [-2.63, 7.01, 21.81], [-1.72, 12.21, 21.84], [-5.18, 7.35, 21.85], [-7.74, 7.62, 21.91], [-5.02, 14.53, 22.03], [-0.82, 2.26, 22.11], [-0.99, 9.75, 22.16], [-1.58, 15.75, 23.75], [-4.46, 8.77, 23.88], [2.54, 10.8, 23.8], [-5.89, 5.91, 23.86], [1.61, 13.25, 23.96], [-5.38, 18.07, 24.03], [-2.79, 3.82, 24.16], [-1.06, 13.23, 24.11], [-4.08, 15.85, 24.16], [-1.83, 1.38, 24.3], [-11.09, 9.86, 25.53], [-7.96, 7.45, 25.67], [-5.45, 7.4, 25.89], [-3.85, 12.66, 25.96], [-5.13, 14.71, 26.09], [-8.6, 9.83, 26.01], [-3.1, 6.73, 25.95], [-1.53, 12.06, 26.25], [0.91, 12.17, 26.15], [4.16, 9.86, 26.31], [6.04, 9.16, 45.04], [0.86, 1.83, 43.11], [-12.67, 9.57, 41.9], [-1.16, 1.43, 41.9], [6.04, 9.17, 40.69], [0.86, 1.84, 38.8], [6.04, 9.16, 35.62], [0.86, 1.84, 33.74], [-12.67, 9.56, 32.52], [-1.17, 1.42, 32.53], [6.04, 9.17, 31.33], [0.83, 1.83, 29.51], [-1.44, 3.46, 45.04], [0.29, 5.91, 43.11], [0.57, 3.87, 41.9], [-1.73, 5.5, 41.9], [-1.45, 3.47, 40.69], [0.28, 5.91, 38.8], [-1.45, 3.46, 35.62], [0.28, 5.91, 33.74], [0.57, 3.88, 32.53], [-1.73, 5.51, 32.52], [-1.44, 3.48, 31.33], [0.31, 5.93, 29.36], [2.59, 4.28, 45.04], [4.32, 6.72, 43.11], [-9.22, 14.46, 41.9], [2.3, 6.31, 41.9], [2.58, 4.28, 40.69], [4.31, 6.72, 38.8], [2.58, 4.28, 35.62], [4.31, 6.72, 33.74], [-9.22, 14.45, 32.51], [2.29, 6.31, 32.54], [2.57, 4.29, 31.33], [4.28, 6.69, 29.46], [2.01, 8.35, 45.04], [3.74, 10.79, 43.11], [4.03, 8.76, 41.9], [1.72, 10.38, 41.9], [2.01, 8.35, 40.69], [3.74, 10.79, 38.8], [2.01, 8.35, 35.62], [3.74, 10.79, 33.74], [4.02, 8.76, 32.51], [1.73, 10.39, 32.49], [2.0, 8.33, 31.33], [3.85, 10.79, 29.21], [1.43, 12.42, 45.04], [-3.75, 5.09, 43.11], [-3.46, 3.06, 41.9], [-5.76, 4.68, 41.9], [1.43, 12.42, 40.69], [-3.75, 5.09, 38.8], [1.43, 12.42, 35.62], [-3.75, 5.09, 33.74], [-3.46, 3.05, 32.49], [-5.76, 4.68, 32.53], [1.42, 12.43, 31.32], [-3.77, 5.1, 29.39], [-6.05, 6.72, 45.04], [-4.32, 9.16, 43.11], [-4.03, 7.13, 41.9], [-6.34, 8.75, 41.9], [-6.05, 6.72, 40.69], [-4.33, 9.17, 38.8], [-6.05, 6.72, 35.62], [-4.33, 9.17, 33.74], [-4.04, 7.13, 32.5], [-6.34, 8.76, 32.51], [-6.06, 6.71, 31.32], [-4.35, 9.25, 29.24], [-2.02, 7.54, 45.04], [-0.29, 9.98, 43.11], [-0.0, 7.94, 41.9], [-2.31, 9.57, 41.9], [-2.02, 7.54, 40.69], [-0.3, 9.98, 38.8], [-2.02, 7.54, 35.62], [-0.29, 9.98, 33.74], [-0.01, 7.94, 32.52], [-2.31, 9.57, 32.51], [-2.02, 7.53, 31.32], [-0.3, 9.96, 29.41], [-2.6, 11.61, 45.04], [-0.87, 14.05, 43.11], [-0.58, 12.02, 41.9], [-2.88, 13.64, 41.9], [-2.6, 11.61, 40.69], [-0.87, 14.05, 38.8], [-2.6, 11.61, 35.62], [-0.87, 14.05, 33.74], [-0.58, 12.01, 32.52], [-2.89, 13.64, 32.53], [-2.59, 11.61, 31.32], [-0.85, 14.09, 29.41], [-3.17, 15.68, 45.04], [-8.35, 8.35, 43.11], [-8.07, 6.32, 41.9], [-10.37, 7.94, 41.9], [-3.17, 15.68, 40.69], [-8.36, 8.35, 38.8], [-3.18, 15.68, 35.62], [-8.36, 8.35, 33.74], [-8.07, 6.31, 32.53], [-10.38, 7.94, 32.5], [-3.17, 15.67, 31.32], [-8.37, 8.3, 29.42], [-10.66, 9.98, 45.04], [-8.93, 12.42, 43.11], [-8.64, 10.39, 41.9], [-10.94, 12.01, 41.9], [-10.66, 9.98, 40.69], [-8.93, 12.42, 38.8], [-10.66, 9.98, 35.62], [-8.93, 12.42, 33.74], [-8.64, 10.39, 32.5], [-10.94, 12.01, 32.51], [-10.67, 9.97, 31.33], [-8.9, 12.46, 29.27], [-6.63, 10.79, 45.04], [-4.9, 13.24, 43.11], [-4.61, 11.2, 41.9], [-6.91, 12.83, 41.9], [-6.63, 10.79, 40.69], [-4.9, 13.24, 38.8], [-6.63, 10.79, 35.62], [-4.9, 13.24, 33.74], [-4.61, 11.19, 32.52], [-6.92, 12.82, 32.51], [-6.62, 10.79, 31.33], [-4.89, 13.21, 29.44], [-7.2, 14.87, 45.04], [-5.47, 17.31, 43.11], [-5.19, 15.27, 41.9], [-7.49, 16.9, 41.9], [-7.2, 14.87, 40.69], [-5.48, 17.31, 38.8], [-7.21, 14.86, 35.62], [-5.48, 17.31, 33.74], [-5.19, 15.28, 32.5], [-7.48, 16.9, 32.51], [-7.21, 14.87, 31.33], [-5.52, 17.33, 29.23]], "relaxed_positions_A": [[1.97, 6.04, 6.8], [6.28, 9.11, 7.18], [-7.91, 10.85, 7.09], [-9.42, 15.61, 7.18], [-8.9, 13.15, 7.06], [-1.82, 8.32, 6.99], [-6.5, 13.44, 7.55], [2.37, 3.72, 7.45], [-0.38, 6.37, 7.33], [-5.43, 11.17, 7.22], [-0.86, 9.65, 8.82], [2.41, 7.29, 8.93], [5.07, 7.51, 8.94], [-0.62, 2.53, 9.11], [-1.61, 4.9, 9.15], [-8.68, 9.75, 9.2], [-6.22, 16.98, 9.13], [-11.96, 12.06, 9.4], [-9.35, 12.22, 9.44], [-6.13, 9.91, 9.44], [-1.57, 8.42, 11.11], [-6.27, 13.47, 11.16], [-9.29, 16.08, 11.14], [-0.59, 6.02, 11.25], [1.91, 6.34, 11.3], [-5.03, 11.22, 11.3], [2.39, 3.88, 11.39], [0.93, 8.78, 11.45], [-12.87, 10.72, 11.46], [-8.79, 13.57, 11.49], [4.42, 9.77, 13.13], [-2.63, 7.52, 13.19], [-5.35, 14.77, 13.21], [-9.54, 11.93, 13.35], [-8.64, 17.1, 13.41], [-12.09, 12.22, 13.41], [-0.83, 2.73, 13.46], [1.89, 9.66, 13.61], [2.63, 7.14, 13.63], [-7.88, 14.66, 13.68], [-5.02, 10.88, 15.32], [2.49, 3.9, 15.39], [-0.97, 5.87, 15.39], [-12.76, 10.79, 15.44], [-1.89, 8.32, 15.52], [-8.8, 13.21, 15.52], [0.61, 8.66, 15.61], [5.85, 8.37, 15.66], [-7.52, 10.98, 15.66], [1.56, 6.22, 15.72], [-7.74, 14.56, 17.36], [-4.51, 12.18, 17.42], [1.56, 2.56, 17.44], [2.85, 7.46, 17.59], [-8.64, 9.77, 17.64], [-1.73, 4.89, 17.64], [-9.76, 12.09, 17.69], [-8.47, 16.99, 17.84], [-2.4, 7.36, 17.86], [0.83, 4.98, 17.92], [-8.47, 13.32, 19.56], [0.61, 8.57, 19.62], [-12.76, 11.17, 19.62], [-7.52, 10.88, 19.67], [-5.02, 11.22, 19.76], [1.89, 6.34, 19.76], [5.85, 8.76, 19.84], [-5.94, 13.68, 19.89], [-9.4, 15.64, 19.89], [-1.89, 8.67, 19.96], [0.94, 4.89, 21.58], [-9.53, 12.42, 21.65], [-8.8, 9.9, 21.68], [-6.08, 16.8, 21.82], [-12.09, 12.22, 21.85], [5.19, 7.35, 21.86], [2.63, 7.62, 21.91], [-1.57, 4.75, 22.07], [-4.29, 12.03, 22.1], [-11.35, 9.77, 22.14], [1.91, 5.99, 23.75], [5.91, 8.8, 23.88], [-7.83, 10.82, 23.83], [-9.3, 15.72, 23.9], [-8.74, 13.27, 23.97], [-1.93, 8.26, 24.04], [-6.25, 13.63, 24.16], [-11.36, 13.25, 24.11], [-0.59, 6.03, 24.21], [-5.26, 11.15, 24.3], [-0.82, 9.84, 25.59], [2.44, 7.47, 25.65], [4.96, 7.49, 25.94], [-0.34, 2.85, 25.85], [-1.66, 4.87, 26.18], [1.69, 9.79, 26.07], [-6.48, 16.67, 25.97], [-11.82, 12.15, 26.28], [-9.37, 12.26, 26.24], [-6.14, 9.77, 26.21], [-8.4, 6.04, 6.8], [-4.09, 9.11, 7.18], [2.46, 10.85, 7.09], [-5.97, 5.84, 7.18], [1.46, 13.15, 7.06], [-5.28, 18.09, 6.99], [-3.04, 3.67, 7.55], [-1.09, 13.49, 7.45], [-3.84, 16.14, 7.33], [-1.98, 1.4, 7.22], [-11.23, 9.65, 8.82], [-7.96, 7.29, 8.93], [-5.29, 7.51, 8.94], [-4.08, 12.3, 9.11], [-5.07, 14.67, 9.15], [1.68, 9.75, 9.2], [-2.76, 7.21, 9.13], [-1.6, 12.06, 9.4], [1.01, 12.22, 9.44], [4.23, 9.91, 9.44], [-5.03, 18.2, 11.11], [-2.82, 3.7, 11.16], [-5.83, 6.31, 11.14], [-4.05, 15.8, 11.25], [-8.46, 6.34, 11.3], [-1.58, 1.45, 11.3], [-1.07, 13.65, 11.39], [-9.44, 8.78, 11.45], [-2.51, 10.72, 11.46], [-5.33, 3.8, 11.49], [-5.94, 9.77, 13.13], [-6.08, 17.29, 13.19], [-1.89, 5.0, 13.21], [0.83, 11.93, 13.35], [-5.18, 7.33, 13.41], [-1.73, 12.22, 13.41], [-4.28, 12.5, 13.46], [-8.47, 9.66, 13.61], [-7.74, 7.14, 13.63], [-4.42, 4.89, 13.68], [-1.56, 1.11, 15.32], [-0.97, 13.68, 15.39], [-4.42, 15.64, 15.39], [-2.4, 10.79, 15.44], [-5.35, 18.09, 15.52], [1.56, 13.21, 15.52], [-9.76, 8.66, 15.61], [-4.51, 8.37, 15.66], [2.85, 10.98, 15.66], [-1.89, 16.0, 15.72], [-4.28, 4.79, 17.36], [-1.06, 2.41, 17.42], [-1.89, 12.33, 17.44], [-7.52, 7.46, 17.59], [1.73, 9.77, 17.64], [-5.18, 14.66, 17.64], [0.6, 12.09, 17.69], [-5.02, 7.21, 17.84], [-5.85, 17.13, 17.86], [-2.63, 14.75, 17.92], [1.89, 13.32, 19.56], [-9.76, 8.57, 19.62], [-2.4, 11.17, 19.62], [2.85, 10.88, 19.67], [-1.56, 1.45, 19.76], [-8.47, 6.34, 19.76], [-4.51, 8.76, 19.84], [-2.49, 3.9, 19.89], [-5.94, 5.87, 19.89], [-12.26, 8.67, 19.96], [-2.51, 14.65, 21.57], [0.81, 12.4, 21.64], [1.55, 9.89, 21.68], [-2.63, 7.01, 21.81], [-1.73, 12.21, 21.86], [-5.18, 7.34, 21.86], [-7.74, 7.62, 21.91], [-5.02, 14.54, 22.06], [-0.83, 2.26, 22.11], [-0.99, 9.75, 22.15], [-1.57, 15.75, 23.75], [-4.46, 8.77, 23.88], [2.52, 10.79, 23.83], [-5.88, 5.92, 23.89], [1.6, 13.24, 23.96], [-5.37, 18.08, 24.04], [-2.82, 3.83, 24.18], [-1.06, 13.23, 24.13], [-4.06, 15.84, 24.18], [-1.83, 1.39, 24.3], [-11.13, 9.9, 25.55], [-7.96, 7.46, 25.65], [-5.44, 7.4, 25.96], [-3.84, 12.64, 25.9], [-5.12, 14.7, 26.14], [-8.63, 9.82, 26.07], [-3.07, 6.8, 25.91], [-1.51, 12.08, 26.33], [0.93, 12.2, 26.16], [4.18, 9.84, 26.27], [6.04, 9.16, 45.08], [0.86, 1.83, 43.14], [-12.68, 9.56, 41.93], [-1.16, 1.42, 41.94], [6.04, 9.16, 40.72], [0.85, 1.83, 38.84], [6.03, 9.16, 35.65], [0.85, 1.83, 33.77], [-12.68, 9.56, 32.61], [-1.17, 1.42, 32.61], [6.04, 9.16, 31.42], [0.82, 1.81, 29.63], [-1.45, 3.46, 45.08], [0.28, 5.9, 43.14], [0.57, 3.86, 41.93], [-1.73, 5.49, 41.94], [-1.45, 3.46, 40.72], [0.28, 5.9, 38.84], [-1.45, 3.45, 35.65], [0.28, 5.9, 33.77], [0.57, 3.87, 32.6], [-1.74, 5.5, 32.59], [-1.44, 3.47, 31.41], [0.3, 5.91, 29.52], [2.58, 4.27, 45.08], [4.31, 6.71, 43.14], [-9.22, 14.45, 41.93], [2.3, 6.3, 41.94], [2.58, 4.27, 40.72], [4.31, 6.71, 38.84], [2.58, 4.27, 35.65], [4.31, 6.71, 33.77], [-9.22, 14.44, 32.59], [2.29, 6.3, 32.61], [2.57, 4.28, 31.41], [4.29, 6.69, 29.58], [2.01, 8.34, 45.08], [3.74, 10.78, 43.14], [4.02, 8.75, 41.93], [1.72, 10.37, 41.94], [2.01, 8.34, 40.72], [3.73, 10.79, 38.84], [2.0, 8.34, 35.65], [3.73, 10.79, 33.77], [4.02, 8.75, 32.59], [1.72, 10.38, 32.58], [2.0, 8.33, 31.41], [3.8, 10.79, 29.44], [1.43, 12.41, 45.08], [-3.75, 5.08, 43.14], [-3.46, 3.05, 41.93], [-5.77, 4.67, 41.94], [1.43, 12.41, 40.72], [-3.75, 5.09, 38.84], [1.43, 12.41, 35.65], [-3.75, 5.08, 33.77], [-3.47, 3.04, 32.58], [-5.77, 4.67, 32.61], [1.42, 12.42, 31.42], [-3.78, 5.08, 29.53], [-6.05, 6.71, 45.08], [-4.32, 9.15, 43.14], [-4.04, 7.12, 41.93], [-6.34, 8.75, 41.94], [-6.06, 6.71, 40.72], [-4.33, 9.16, 38.84], [-6.06, 6.71, 35.65], [-4.33, 9.16, 33.77], [-4.04, 7.12, 32.59], [-6.34, 8.75, 32.59], [-6.06, 6.7, 31.41], [-4.33, 9.2, 29.48], [-2.02, 7.53, 45.08], [-0.29, 9.97, 43.14], [-0.01, 7.94, 41.93], [-2.31, 9.56, 41.94], [-2.03, 7.53, 40.72], [-0.3, 9.97, 38.84], [-2.03, 7.53, 35.65], [-0.3, 9.97, 33.77], [-0.01, 7.93, 32.6], [-2.31, 9.56, 32.59], [-2.02, 7.53, 31.41], [-0.3, 9.96, 29.56], [-2.6, 11.6, 45.08], [-0.87, 14.04, 43.14], [-0.58, 12.01, 41.93], [-2.89, 13.63, 41.94], [-2.6, 11.6, 40.72], [-0.87, 14.04, 38.84], [-2.6, 11.6, 35.65], [-0.87, 14.04, 33.77], [-0.58, 12.01, 32.6], [-2.89, 13.64, 32.6], [-2.6, 11.6, 31.41], [-0.86, 14.08, 29.55], [-3.18, 15.67, 45.08], [-8.36, 8.34, 43.14], [-8.07, 6.31, 41.93], [-10.37, 7.93, 41.94], [-3.18, 15.67, 40.72], [-8.36, 8.34, 38.84], [-3.18, 15.67, 35.65], [-8.36, 8.34, 33.77], [-8.07, 6.31, 32.61], [-10.38, 7.93, 32.59], [-3.17, 15.67, 31.41], [-8.36, 8.31, 29.57], [-10.66, 9.97, 45.08], [-8.93, 12.41, 43.14], [-8.64, 10.38, 41.93], [-10.95, 12.0, 41.94], [-10.66, 9.97, 40.72], [-8.94, 12.41, 38.84], [-10.66, 9.97, 35.65], [-8.94, 12.41, 33.77], [-8.65, 10.38, 32.58], [-10.94, 12.01, 32.59], [-10.67, 9.97, 31.42], [-8.92, 12.43, 29.46], [-6.63, 10.78, 45.08], [-4.9, 13.23, 43.14], [-4.61, 11.19, 41.93], [-6.92, 12.82, 41.94], [-6.63, 10.79, 40.72], [-4.91, 13.23, 38.84], [-6.63, 10.78, 35.65], [-4.9, 13.23, 33.77], [-4.61, 11.19, 32.61], [-6.93, 12.82, 32.59], [-6.62, 10.79, 31.42], [-4.9, 13.19, 29.57], [-7.21, 14.86, 45.08], [-5.48, 17.3, 43.14], [-5.19, 15.26, 41.93], [-7.49, 16.89, 41.94], [-7.21, 14.86, 40.72], [-5.48, 17.3, 38.84], [-7.21, 14.86, 35.65], [-5.48, 17.3, 33.77], [-5.19, 15.27, 32.58], [-7.49, 16.89, 32.59], [-7.21, 14.86, 31.41], [-5.49, 17.32, 29.47]], "largest_force_eV_per_A": 0.06}, "run_times": ["structure search with the learned potential PET-MAD and D3 (344 atoms): 437 s on 16 vCPUs (Intel Xeon).", "r²SCAN+rVV10 potentials and edges of a bulk crystal in our DFT code, 2 runs (6 to 40 atoms): 8 to 16 s each on 16 vCPUs (Intel Xeon).", "HSE06 band edges of a bulk crystal in our DFT code (40 atoms): 53 s on 16 vCPUs (Intel Xeon).", "HSE06 band edges of a bulk crystal in our DFT code (6 atoms): 26 s on 16 vCPUs (AMD EPYC).", "r²SCAN+rVV10 relaxation of a slab in our DFT code, 2 runs (344 atoms): 1,374 to 2,121 s each on 60 vCPUs (Intel Xeon).", "r²SCAN+rVV10 single point of a slab in our DFT code, 2 runs (344 atoms): 348 to 537 s each on 60 vCPUs (Intel Xeon).", "r²SCAN+rVV10 relaxation of a slab in our DFT code, 3 runs (144 to 200 atoms): 159 to 667 s each on 16 vCPUs (Intel Xeon).", "r²SCAN+rVV10 single point of a slab in our DFT code, 3 runs (144 to 200 atoms): 69 to 323 s each on 16 vCPUs (AMD EPYC, Intel Xeon).", "r²SCAN+rVV10 relaxation of a slab in our DFT code, with no result as it stopped with an error, 4 runs: 452 to 802 s each on 16 vCPUs (Intel Xeon).", "r²SCAN+rVV10 single point of a slab in our DFT code, with no result as it stopped with an error, 4 runs: 481 to 859 s each on 16 vCPUs (Intel Xeon)."]}